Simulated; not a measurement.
{"series": "Ordered monolayers: R = undec-10-enyl; bare Cu(111); 3.64 molecules per nm²", "what_changes": "the head", "about": "These values are gathered from the members' own records, and the series may have further members that aren't given here. A pair of members is compared in the methods that have both. The methods disagree on it if two put it in opposite orders, each by more than any stated margin, and it's otherwise too close to tell if one is within that margin. Signs are counted likewise. A percentage is null where the mean size is within the margin. Agreement between methods doesn't show that they're right.", "quantities": [{"quantity": "the energy of the equation, per molecule, in eV", "methods_and_checks": ["Plane-wave PAW DFT in VASP 6.6.1, at 0 K with no vibrations. rev-vdW-DF2 relaxed the structures, and r²SCAN+rVV10, optB88-vdW and BEEF-vdW are single points on those. These calculations missed our marks against measured monolayers, as their changes of work function are off by 69 to 87%, mostly too negative, and their energies are unchecked. A second, harder search of 55 random layers found a packing over 0.1 eV lower for 3 of them, by up to 0.3 eV (16%). It moved their changes of work function, which depend strongly on the packing, by about 0.14 eV (12%) on average, and by up to 1.6 eV."], "members": [{"member": "R–COOH → RCOO* + ½ H₂", "rev-vdW-DF2": -1.42, "r²SCAN+rVV10": -1.65, "optB88-vdW": -1.86, "BEEF-vdW": -1.12}, {"member": "R–PO(OH)₂ → RPO₃H* + ½ H₂", "rev-vdW-DF2": -2.11, "r²SCAN+rVV10": -2.47, "optB88-vdW": -2.58, "BEEF-vdW": -1.4}, {"member": "R–SH → RS* + ½ H₂", "rev-vdW-DF2": -1.95, "r²SCAN+rVV10": -2.25, "optB88-vdW": -2.27, "BEEF-vdW": -1.25}], "agreement": {"margin": 0.1, "all methods": {"on_each_member's_sign": {"agree": 3, "disagree": 0}, "on_each_pair's_order": {"agree": 3, "disagree": 0}}, "r²SCAN+rVV10 against rev-vdW-DF2": {"on_each_member's_sign": {"agree": 3, "disagree": 0}, "on_each_pair's_order": {"agree": 3, "disagree": 0}, "mean_difference": -0.297, "mean_absolute_difference_as_percent_of_the_mean_size": 16.2, "mean_absolute_difference_in_changes_between_members_as_percent_of_their_mean_size": 18.8}, "optB88-vdW against rev-vdW-DF2": {"on_each_member's_sign": {"agree": 3, "disagree": 0}, "on_each_pair's_order": {"agree": 3, "disagree": 0}, "mean_difference": -0.41, "mean_absolute_difference_as_percent_of_the_mean_size": 22.4, "mean_absolute_difference_in_changes_between_members_as_percent_of_their_mean_size": 21.7}, "BEEF-vdW against rev-vdW-DF2": {"on_each_member's_sign": {"agree": 3, "disagree": 0}, "on_each_pair's_order": {"agree": 3, "disagree": 0}, "mean_difference": 0.57, "mean_absolute_difference_as_percent_of_the_mean_size": 31.2, "mean_absolute_difference_in_changes_between_members_as_percent_of_their_mean_size": 59.4}}}, {"quantity": "the change of work function, in eV", "methods_and_checks": ["Plane-wave PAW DFT in VASP 6.6.1, at 0 K with no vibrations. rev-vdW-DF2 relaxed the structures, and r²SCAN+rVV10, optB88-vdW and BEEF-vdW are single points on those. These calculations missed our marks against measured monolayers, as their changes of work function are off by 69 to 87%, mostly too negative, and their energies are unchecked. A second, harder search of 55 random layers found a packing over 0.1 eV lower for 3 of them, by up to 0.3 eV (16%). It moved their changes of work function, which depend strongly on the packing, by about 0.14 eV (12%) on average, and by up to 1.6 eV."], "members": [{"member": "R–COOH → RCOO* + ½ H₂", "rev-vdW-DF2": -0.67, "r²SCAN+rVV10": -0.72, "optB88-vdW": -0.65, "BEEF-vdW": -0.53}, {"member": "R–PO(OH)₂ → RPO₃H* + ½ H₂", "rev-vdW-DF2": -0.72, "r²SCAN+rVV10": -0.77, "optB88-vdW": -0.69, "BEEF-vdW": -0.58}, {"member": "R–SH → RS* + ½ H₂", "rev-vdW-DF2": -0.79, "r²SCAN+rVV10": -0.81, "optB88-vdW": -0.79, "BEEF-vdW": -0.64}], "agreement": {"margin": 0.3, "all methods": {"on_each_member's_sign": {"agree": 3, "disagree": 0}, "on_each_pair's_order": {"agree": 0, "disagree": 0, "too_close_to_tell": 3}}, "r²SCAN+rVV10 against rev-vdW-DF2": {"on_each_member's_sign": {"agree": 3, "disagree": 0}, "on_each_pair's_order": {"agree": 0, "disagree": 0, "too_close_to_tell": 3}, "mean_difference": -0.04, "mean_absolute_difference_as_percent_of_the_mean_size": 5.5, "mean_absolute_difference_in_changes_between_members_as_percent_of_their_mean_size": null}, "optB88-vdW against rev-vdW-DF2": {"on_each_member's_sign": {"agree": 3, "disagree": 0}, "on_each_pair's_order": {"agree": 0, "disagree": 0, "too_close_to_tell": 3}, "mean_difference": 0.0167, "mean_absolute_difference_as_percent_of_the_mean_size": 2.3, "mean_absolute_difference_in_changes_between_members_as_percent_of_their_mean_size": null}, "BEEF-vdW against rev-vdW-DF2": {"on_each_member's_sign": {"agree": 3, "disagree": 0}, "on_each_pair's_order": {"agree": 0, "disagree": 0, "too_close_to_tell": 3}, "mean_difference": 0.143, "mean_absolute_difference_as_percent_of_the_mean_size": 19.7, "mean_absolute_difference_in_changes_between_members_as_percent_of_their_mean_size": null}}}]}